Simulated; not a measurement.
{"material": "C2/m Sb₂AsS₂(20-1) on R3m BaTiO₃(11-20)", "family": "junctions of semiconductors and insulators", "design": {"substrate": "BaTiO3 R3m", "film": "Sb2AsS2", "fit": 1}, "method": "One abrupt interface between two stoichiometric slabs in vacuum, at 0 K, with the film strained to the substrate. Indices are on the axes of each space group's standard setting. Each crystal was relaxed beforehand in r²SCAN+rVV10 in VASP. The learned potential PET-MAD ranked its faces and endings, and with D3 chose the arrangement, and but for magnetic metals and some other magnets set the film's thinning and inner displacements and each slab's far face, which DFT holds as they are. r²SCAN+rVV10 in our DFT code (PAW, 480 eV, dipole correction) relaxed up to 6 Å on each side of the interface, and the same atoms of each slab alone, for up to three pairs of endings. The values are those of the pair with the highest work of separation less the cost of its two cuts, which is the potential's less what the bare slabs gain in DFT. Band edges are those of the unstrained bulk crystals in HSE06, plus any spin–orbit shift from r²SCAN in VASP, lined up by the atoms' potentials in each slab's middle, and followed to the interface along any field there.", "check_against_measurements": {"summary": "The valence offsets were compared with published measurements on 103 pairs, whatever face was measured, and the conduction offsets on 40, many of them derived from measured gaps. They were 0.91 and 0.93 eV off (root mean square). Half of the valence offsets were within 0.38 eV, but 19 missed by over 1 eV, and the worst by 3.9 eV. Sorted afterwards, those with a face that is said to be made neutral by a partly filled plane, or with a warning of a field, did no better than predicting no change, and those with a gap of over 6 eV were about 1.2 eV off. The work and the dipole are unchecked. About a fifth of the library was added after this comparison: most of its magnets, ordered alloys and semimetals, every crystal of over 24 atoms, and those with Pr, Nd or a noble gas.", "properties": {"valence offset": {"bar": "missed, with a mean error in a change of 0.92 eV, against a bar of 0.35 and 1.76 for predicting no change", "least_change_taken_as_resolved": "0.95 eV"}, "conduction offset": {"bar": "missed, with a mean error in a change of 0.70 eV, against a bar of 0.35 and 1.42 for predicting no change", "least_change_taken_as_resolved": "0.95 eV"}}}, "known_limit": "Our DFT code often warns that a k-mesh, which is shifted off Γ, lacks the crystal's symmetry. For 107 bulk crystals with that warning, the HSE06 gaps were within 0.1 eV of VASP's. Its effect on the slabs is untested.", "warnings": ["Nothing tests how far the two crystals would react in time, or whether this interface could be grown. Other faces, endings or oxygen contents can give very different values."], "caution": "Some of these results are doubtful; see the notes after them.", "substrate": {"formula": "BaTiO3", "space_group": "R3m", "lattice_lengths_A": [5.654, 5.654, 6.944], "face": "(11-20)", "cells_in_the_ending": 1, "outer_planes_before_relaxing": "O, BaTiO at 1.4 Å, O₂ at 2.8 Å (the cut goes through a plane of O₂, and leaves it partly filled, with O)", "on_the_relaxed_bare_face": "each element's outermost atom lies at a depth of 0.0 Å for O, 1.0 Å for Ba and 1.2 Å for Ti", "hse06_gap_eV": 3.67, "r2scan_rvv10_gap_without_spin_orbit_coupling_eV": 2.6, "spin_orbit_coupling_included": true, "bare_ionisation_energy_eV": 7.02, "bare_electron_affinity_eV": 3.35}, "film": {"formula": "Sb2AsS2", "space_group": "C2/m", "lattice_lengths_A": [10.871, 3.943, 12.561], "face": "(20-1)", "cells_in_the_ending": 1, "outer_planes_before_relaxing": "Sb₂AsS, S at 0.5 Å, SbAsS₂ at 2.6 Å, Sb at 2.9 Å", "on_the_relaxed_bare_face": "each element's outermost atom lies at a depth of 0.0 Å for Sb, 0.2 Å for S and 0.2 Å for As", "note": "The lattice lengths are the unstrained crystal's, and the bare levels the strained film's.", "hse06_gap_eV": 0.61, "r2scan_rvv10_gap_without_spin_orbit_coupling_eV": 0.35, "spin_orbit_coupling_included": true, "bare_ionisation_energy_eV": 4.52, "bare_electron_affinity_eV": 3.92}, "fit": "2 cells of Sb₂AsS₂(20-1) on 4 of BaTiO₃(11-20), with [010] along [1-10-1], in 90.7 Å² and 240 atoms; the film is strained by +1.5% and −0.9% in the plane and −0.1% along its normal", "values": {"valence_offset_eV": 3.17, "conduction_offset_eV": 0.11, "work_of_separation_J_per_m2": 0.53, "shortest_distance_across_A": 2.52, "interface_dipole_eV": 0.68, "alignment": "between types I and II, as the two conduction edges are nearly level"}, "standard_errors": {"valence_offset_eV": 0.2, "conduction_offset_eV": 0.2, "interface_dipole_eV": 0.2}, "definitions": {"valence_offset_eV": "The film's valence edge less the substrate's.", "conduction_offset_eV": "The film's conduction edge less the substrate's.", "work_of_separation_J_per_m2": "The energy to part the interface into two relaxed slabs, with the film still strained.", "shortest_distance_across_A": "The shortest distance between an atom of the substrate and one of the film.", "interface_dipole_eV": "How far joining raises the film's levels against the substrate's, from where a common vacuum level puts them.", "standard_errors": "Rough allowances for tied endings, a field in a slab, charge in r²SCAN's bands or a semimetal's gap on the k-mesh. They aren't statistical, and leave out the method's own error."}, "search": ["the learned potential PET-MAD, with D3's dispersion, relaxed 32 placings, and has a work of separation of 0.59 J/m² for this one", "BaTiO₃ ends, before relaxing and in one cell of its face, in O, BaTiO at 1.4 Å, O₂ at 2.8 Å (the cut goes through a plane of O₂, and leaves it partly filled, with O)", "Sb₂AsS₂ ends, before relaxing and in one cell of its face, in Sb₂AsS, S at 0.5 Å, SbAsS₂ at 2.6 Å, Sb at 2.9 Å"], "other_endings": [], "bonding": "shortest distance across 2.52 Å (Sb–O, the film's atom first); contacts within 1.17 times their covalent radii and 0.7 Å of both atoms' shortest: S–Ba 1.1 per nm² at 3.35 Å, As–Ba 1.1 per nm² at 3.48 Å", "structure": {"cell_A": [[4.002, 0.0, 0.0], [0.061, 22.658, 0.0], [0.0, 0.0, 60.48]], "symbols": "O Ba Ti O O O Ba Ti O O O Ba Ti O O O Ba Ti O O O Ba Ti O O O Ba Ti O O O Ba Ti O O O Ba Ti O O O Ba Ti O O O Ba Ti O O O Ba Ti O O O Ba Ti O O O Ba Ti O O O Ba Ti O O O Ba Ti O O O Ba Ti O O O Ba Ti O O O Ba Ti O O O Ba Ti O O O Ba Ti O O O Ba Ti O O O Ba Ti O O O Ba Ti O O O Ba Ti O O O Ba Ti O O O Ba Ti O O O Ba Ti O O O Ba Ti O O Sb S As Sb S S Sb As S Sb Sb S As Sb S S Sb As S Sb Sb S As Sb S S Sb As S Sb Sb S As Sb S S Sb As S Sb Sb S As Sb S S Sb As S Sb Sb S As Sb S S Sb As S Sb Sb S As Sb S S Sb As S Sb Sb S As Sb S S Sb As S Sb Sb S As Sb S S Sb As S Sb Sb S As Sb S S Sb As S Sb", "substrate_atoms": 140, "positions_from_the_learned_potential_A": [[1.98, 4.23, 7.27], [4.0, 5.64, 8.31], [2.0, 3.03, 8.53], [3.96, 2.67, 8.45], [1.97, 4.16, 9.94], [1.96, 1.24, 9.79], [4.01, 2.82, 11.3], [2.06, 0.08, 11.25], [3.94, 5.61, 11.25], [1.96, 1.34, 12.67], [1.97, 4.17, 12.7], [4.01, 5.66, 14.1], [2.05, 2.89, 14.1], [3.94, 2.77, 14.1], [1.97, 4.17, 15.5], [1.96, 1.34, 15.53], [4.01, 2.83, 16.93], [2.04, 0.05, 16.93], [3.95, 5.6, 16.93], [1.96, 1.34, 18.32], [1.97, 4.17, 18.36], [4.01, 5.66, 19.75], [2.05, 2.89, 19.75], [3.94, 2.77, 19.75], [1.97, 4.16, 21.14], [1.99, 1.33, 21.25], [3.97, 2.8, 22.54], [1.9, 0.05, 22.61], [3.93, 5.59, 22.62], [2.02, 1.19, 24.12], [1.96, 4.09, 23.89], [4.01, 5.63, 25.75], [1.93, 2.94, 25.27], [0.04, 2.62, 25.39], [2.05, 4.14, 26.57], [1.99, 9.9, 7.27], [4.01, 11.31, 8.31], [2.02, 8.7, 8.53], [3.98, 8.33, 8.45], [1.99, 9.82, 9.94], [1.97, 6.91, 9.79], [4.02, 8.49, 11.3], [2.07, 5.74, 11.25], [3.96, 11.28, 11.25], [1.98, 7.0, 12.67], [1.98, 9.83, 12.7], [4.03, 11.33, 14.1], [2.06, 8.55, 14.1], [3.96, 8.44, 14.1], [1.98, 9.83, 15.5], [1.98, 7.0, 15.53], [4.02, 8.49, 16.93], [2.05, 5.72, 16.93], [3.96, 11.27, 16.93], [1.98, 7.0, 18.32], [1.98, 9.83, 18.36], [4.03, 11.33, 19.75], [2.06, 8.55, 19.75], [3.96, 8.44, 19.75], [1.98, 9.82, 21.15], [1.98, 7.0, 21.26], [0.03, 8.45, 22.53], [2.08, 5.7, 22.62], [3.94, 11.24, 22.63], [1.96, 6.86, 24.14], [1.99, 9.77, 23.93], [4.01, 11.27, 25.62], [2.07, 8.56, 25.25], [3.95, 8.3, 25.37], [1.96, 9.69, 26.65], [2.01, 15.56, 7.27], [4.03, 16.97, 8.31], [2.04, 14.36, 8.53], [3.99, 14.0, 8.45], [2.0, 15.49, 9.94], [1.99, 12.57, 9.79], [4.04, 14.15, 11.3], [2.09, 11.41, 11.25], [3.97, 16.94, 11.25], [1.99, 12.67, 12.67], [2.0, 15.5, 12.7], [4.04, 16.99, 14.1], [2.08, 14.22, 14.1], [3.97, 14.1, 14.1], [2.0, 15.5, 15.5], [1.99, 12.67, 15.53], [4.04, 14.16, 16.93], [2.07, 11.38, 16.93], [3.98, 16.93, 16.93], [1.99, 12.67, 18.32], [2.0, 15.5, 18.36], [4.04, 16.99, 19.75], [2.08, 14.22, 19.75], [3.97, 14.1, 19.75], [2.0, 15.5, 21.14], [1.99, 12.66, 21.25], [4.04, 14.13, 22.52], [2.09, 11.37, 22.61], [3.95, 16.93, 22.63], [1.96, 12.5, 24.12], [1.99, 15.43, 23.87], [4.01, 16.93, 25.78], [2.06, 14.25, 25.23], [3.95, 13.95, 25.33], [1.94, 15.41, 26.56], [2.02, 21.23, 7.27], [4.04, 22.64, 8.31], [2.05, 20.02, 8.53], [4.01, 19.66, 8.45], [2.02, 21.15, 9.94], [2.0, 18.24, 9.79], [4.05, 19.82, 11.3], [2.1, 17.07, 11.25], [3.99, 22.61, 11.25], [2.01, 18.33, 12.67], [2.02, 21.16, 12.7], [4.06, 22.65, 14.1], [2.09, 19.88, 14.1], [3.99, 19.76, 14.1], [2.02, 21.16, 15.5], [2.01, 18.33, 15.53], [4.05, 19.82, 16.93], [2.09, 17.05, 16.93], [3.99, 22.6, 16.93], [2.01, 18.33, 18.32], [2.02, 21.16, 18.36], [4.06, 22.65, 19.75], [2.09, 19.88, 19.75], [3.99, 19.76, 19.75], [2.04, 21.15, 21.15], [2.01, 18.33, 21.26], [0.06, 19.78, 22.53], [2.11, 17.03, 22.63], [0.1, 22.57, 22.63], [1.97, 18.19, 24.16], [2.05, 21.1, 23.94], [4.04, 22.58, 25.61], [2.11, 19.89, 25.25], [3.97, 19.62, 25.38], [1.98, 21.05, 26.66], [2.42, 7.37, 53.21], [0.43, 10.22, 53.03], [0.42, 5.57, 53.02], [0.39, 0.87, 53.01], [2.4, 2.69, 52.77], [2.43, 8.08, 50.85], [0.43, 9.91, 50.62], [0.41, 5.19, 50.63], [0.4, 0.56, 50.59], [2.41, 3.4, 50.39], [0.42, 7.25, 47.87], [2.43, 10.12, 47.62], [2.42, 5.46, 47.61], [2.41, 0.79, 47.59], [0.41, 2.6, 47.34], [0.43, 7.96, 45.48], [2.43, 9.76, 45.2], [2.42, 5.09, 45.19], [2.4, 0.42, 45.17], [0.42, 3.3, 44.94], [2.42, 7.14, 42.44], [0.43, 10.01, 42.19], [0.42, 5.34, 42.18], [0.41, 0.68, 42.17], [2.41, 2.49, 41.91], [2.43, 7.85, 40.05], [0.43, 9.65, 39.78], [0.42, 4.98, 39.76], [0.4, 0.31, 39.75], [2.42, 3.19, 39.51], [0.42, 7.03, 37.01], [2.43, 9.9, 36.76], [2.42, 5.23, 36.75], [2.41, 0.57, 36.74], [0.41, 2.38, 36.48], [0.43, 7.74, 34.62], [2.43, 9.54, 34.35], [2.42, 4.87, 34.33], [2.4, 0.2, 34.32], [0.42, 3.07, 34.08], [2.35, 6.88, 31.38], [0.52, 9.66, 31.25], [0.34, 5.06, 31.33], [0.16, 0.27, 31.39], [2.34, 2.11, 31.17], [2.42, 7.42, 28.92], [0.85, 9.4, 28.71], [0.36, 4.55, 28.99], [0.38, 0.02, 28.92], [2.35, 2.79, 28.76], [0.45, 18.69, 53.21], [2.46, 21.55, 53.03], [2.45, 16.9, 53.02], [2.42, 12.19, 53.01], [0.43, 14.01, 52.77], [0.46, 19.41, 50.85], [2.46, 21.24, 50.62], [2.45, 16.52, 50.63], [2.43, 11.89, 50.59], [0.44, 14.72, 50.39], [2.45, 18.58, 47.87], [0.46, 21.45, 47.62], [0.45, 16.78, 47.61], [0.44, 12.12, 47.59], [2.44, 13.93, 47.34], [2.46, 19.29, 45.48], [0.46, 21.09, 45.2], [0.45, 16.42, 45.19], [0.43, 11.75, 45.17], [2.45, 14.63, 44.94], [0.45, 18.47, 42.44], [2.47, 21.34, 42.19], [2.45, 16.67, 42.18], [2.44, 12.01, 42.17], [0.44, 13.82, 41.91], [0.46, 19.18, 40.05], [2.46, 20.98, 39.78], [2.45, 16.31, 39.76], [2.43, 11.64, 39.75], [0.45, 14.52, 39.51], [2.45, 18.35, 37.01], [0.46, 21.23, 36.76], [0.45, 16.56, 36.75], [0.44, 11.89, 36.74], [2.44, 13.71, 36.48], [2.46, 19.06, 34.62], [0.46, 20.87, 34.35], [0.45, 16.2, 34.33], [0.43, 11.53, 34.32], [2.45, 14.4, 34.08], [0.51, 18.25, 31.49], [2.41, 20.98, 31.49], [2.52, 16.44, 31.43], [2.32, 11.62, 31.33], [0.45, 13.49, 31.17], [0.46, 18.8, 29.02], [2.25, 20.72, 28.91], [2.5, 16.04, 29.06], [2.4, 11.43, 28.88], [0.53, 14.24, 28.81]], "relaxed_positions_A": [[1.98, 4.23, 7.27], [4.0, 5.64, 8.31], [2.0, 3.03, 8.53], [3.96, 2.67, 8.45], [1.97, 4.16, 9.94], [1.96, 1.24, 9.79], [4.01, 2.82, 11.3], [2.06, 0.08, 11.25], [3.94, 5.61, 11.25], [1.96, 1.34, 12.67], [1.97, 4.17, 12.7], [4.01, 5.66, 14.1], [2.05, 2.89, 14.1], [3.94, 2.77, 14.1], [1.97, 4.17, 15.5], [1.96, 1.34, 15.53], [4.01, 2.83, 16.93], [2.04, 0.05, 16.93], [3.95, 5.6, 16.93], [1.96, 1.34, 18.32], [1.97, 4.17, 18.36], [4.01, 5.66, 19.75], [2.05, 2.89, 19.75], [3.94, 2.77, 19.75], [1.97, 4.16, 21.13], [1.99, 1.34, 21.23], [3.98, 2.8, 22.55], [1.9, 0.06, 22.62], [3.94, 5.6, 22.6], [2.02, 1.21, 24.1], [1.97, 4.11, 23.88], [4.02, 5.65, 25.68], [1.95, 2.98, 25.27], [0.04, 2.68, 25.36], [2.06, 4.21, 26.54], [1.99, 9.9, 7.27], [4.01, 11.31, 8.31], [2.02, 8.7, 8.53], [3.98, 8.33, 8.45], [1.99, 9.82, 9.94], [1.97, 6.91, 9.79], [4.02, 8.49, 11.3], [2.07, 5.74, 11.25], [3.96, 11.28, 11.25], [1.98, 7.0, 12.67], [1.98, 9.83, 12.7], [4.03, 11.33, 14.1], [2.06, 8.55, 14.1], [3.96, 8.44, 14.1], [1.98, 9.83, 15.5], [1.98, 7.0, 15.53], [4.02, 8.49, 16.93], [2.05, 5.72, 16.93], [3.96, 11.27, 16.93], [1.98, 7.0, 18.32], [1.98, 9.83, 18.36], [4.03, 11.33, 19.75], [2.06, 8.55, 19.75], [3.96, 8.44, 19.75], [1.98, 9.83, 21.13], [1.98, 7.01, 21.23], [0.02, 8.46, 22.54], [2.08, 5.72, 22.62], [3.94, 11.26, 22.61], [1.98, 6.87, 24.1], [1.99, 9.78, 23.9], [3.99, 11.29, 25.66], [2.03, 8.62, 25.25], [3.98, 8.33, 25.34], [1.98, 9.78, 26.59], [2.01, 15.56, 7.27], [4.03, 16.97, 8.31], [2.04, 14.36, 8.53], [3.99, 14.0, 8.45], [2.0, 15.49, 9.94], [1.99, 12.57, 9.79], [4.04, 14.15, 11.3], [2.09, 11.41, 11.25], [3.97, 16.94, 11.25], [1.99, 12.67, 12.67], [2.0, 15.5, 12.7], [4.04, 16.99, 14.1], [2.08, 14.22, 14.1], [3.97, 14.1, 14.1], [2.0, 15.5, 15.5], [1.99, 12.67, 15.53], [4.04, 14.16, 16.93], [2.07, 11.38, 16.93], [3.98, 16.93, 16.93], [1.99, 12.67, 18.32], [2.0, 15.5, 18.36], [4.04, 16.99, 19.75], [2.08, 14.22, 19.75], [3.97, 14.1, 19.75], [1.99, 15.5, 21.12], [1.99, 12.67, 21.23], [4.02, 14.13, 22.53], [2.08, 11.38, 22.61], [3.95, 16.94, 22.61], [1.95, 12.52, 24.11], [1.98, 15.44, 23.85], [3.98, 16.96, 25.72], [2.03, 14.29, 25.23], [3.93, 13.99, 25.32], [1.92, 15.48, 26.52], [2.02, 21.23, 7.27], [4.04, 22.64, 8.31], [2.05, 20.02, 8.53], [4.01, 19.66, 8.45], [2.02, 21.15, 9.94], [2.0, 18.24, 9.79], [4.05, 19.82, 11.3], [2.1, 17.07, 11.25], [3.99, 22.61, 11.25], [2.01, 18.33, 12.67], [2.02, 21.16, 12.7], [4.06, 22.65, 14.1], [2.09, 19.88, 14.1], [3.99, 19.76, 14.1], [2.02, 21.16, 15.5], [2.01, 18.33, 15.53], [4.05, 19.82, 16.93], [2.09, 17.05, 16.93], [3.99, 22.6, 16.93], [2.01, 18.33, 18.32], [2.02, 21.16, 18.36], [4.06, 22.65, 19.75], [2.09, 19.88, 19.75], [3.99, 19.76, 19.75], [2.04, 21.16, 21.13], [2.0, 18.34, 21.23], [0.05, 19.8, 22.54], [2.1, 17.05, 22.63], [0.09, 22.59, 22.61], [1.97, 18.2, 24.12], [2.05, 21.12, 23.89], [4.03, 22.62, 25.67], [2.07, 19.95, 25.25], [3.98, 19.65, 25.35], [1.98, 21.12, 26.59], [2.51, 7.28, 53.29], [0.51, 10.13, 53.11], [0.5, 5.48, 53.1], [0.47, 0.78, 53.09], [2.48, 2.6, 52.86], [2.51, 7.99, 50.94], [0.51, 9.83, 50.7], [0.5, 5.1, 50.71], [0.48, 0.47, 50.67], [2.49, 3.31, 50.47], [0.5, 7.16, 47.95], [2.52, 10.03, 47.7], [2.5, 5.37, 47.69], [2.49, 0.7, 47.67], [0.49, 2.51, 47.42], [0.51, 7.87, 45.56], [2.51, 9.67, 45.28], [2.5, 5.0, 45.27], [2.48, 0.34, 45.26], [0.5, 3.21, 45.02], [2.51, 7.05, 42.52], [0.52, 9.92, 42.27], [0.5, 5.26, 42.26], [0.49, 0.59, 42.25], [2.49, 2.4, 41.99], [2.51, 7.76, 40.13], [0.51, 9.56, 39.86], [0.5, 4.89, 39.84], [0.48, 0.23, 39.83], [2.5, 3.1, 39.59], [0.5, 6.94, 37.09], [2.52, 9.81, 36.84], [2.5, 5.15, 36.83], [2.49, 0.48, 36.82], [0.49, 2.29, 36.56], [0.51, 7.65, 34.7], [2.51, 9.45, 34.43], [2.5, 4.78, 34.42], [2.48, 0.12, 34.4], [0.5, 2.99, 34.16], [2.4, 6.77, 31.46], [0.58, 9.64, 31.34], [0.39, 4.95, 31.35], [0.22, 0.29, 31.42], [2.4, 2.12, 31.11], [2.51, 7.44, 29.03], [0.86, 9.39, 28.88], [0.41, 4.57, 28.97], [0.46, -0.03, 28.98], [2.4, 2.81, 28.7], [0.54, 18.61, 53.29], [2.54, 21.46, 53.11], [2.54, 16.81, 53.1], [2.51, 12.11, 53.09], [0.51, 13.93, 52.86], [0.54, 19.32, 50.94], [2.54, 21.15, 50.7], [2.53, 16.43, 50.71], [2.52, 11.8, 50.67], [0.52, 14.64, 50.47], [2.54, 18.49, 47.95], [0.55, 21.36, 47.7], [0.53, 16.7, 47.69], [0.52, 12.03, 47.67], [2.52, 13.84, 47.42], [2.54, 19.2, 45.56], [0.54, 21.0, 45.28], [0.53, 16.33, 45.27], [0.51, 11.67, 45.26], [2.53, 14.54, 45.02], [0.54, 18.38, 42.52], [2.55, 21.25, 42.27], [2.53, 16.59, 42.26], [2.52, 11.92, 42.25], [0.52, 13.73, 41.99], [0.54, 19.09, 40.13], [2.54, 20.89, 39.86], [2.53, 16.22, 39.84], [2.51, 11.56, 39.83], [0.53, 14.43, 39.59], [2.54, 18.27, 37.09], [0.55, 21.14, 36.84], [0.53, 16.48, 36.83], [0.52, 11.81, 36.82], [2.52, 13.62, 36.56], [2.54, 18.98, 34.7], [0.54, 20.78, 34.43], [0.53, 16.11, 34.42], [0.51, 11.44, 34.4], [2.53, 14.32, 34.16], [0.62, 18.12, 31.62], [2.48, 20.98, 31.51], [2.63, 16.31, 31.5], [2.4, 11.61, 31.41], [0.53, 13.46, 31.19], [0.55, 18.74, 29.17], [2.32, 20.67, 29.04], [2.63, 16.01, 29.1], [2.5, 11.38, 28.97], [0.64, 14.22, 28.84]], "largest_force_eV_per_A": 0.036}, "notes_on_the_results": {"warnings": ["BaTiO₃'s bare levels, and so the dipole, are those of its partly filled plane, and may be far from a real surface's. So may the line-up, where the crystals hardly bond.", "In r²SCAN's narrower gaps the two crystals' bands overlap, so charge that passes between them may make the offsets too small."]}, "run_times": ["structure search with the learned potential PET-MAD and D3 (240 atoms): 800 s on 16 vCPUs (AMD EPYC).", "r²SCAN+rVV10 potentials and edges of a bulk crystal in our DFT code, 2 runs (5 to 10 atoms): 7 to 8 s each on 16 vCPUs (AMD EPYC, Intel Xeon).", "HSE06 band edges of a bulk crystal in our DFT code, 2 runs (5 to 10 atoms): 6 to 13 s each on 16 vCPUs (AMD EPYC).", "r²SCAN+rVV10 relaxation of a slab in our DFT code, 4 runs (100 to 240 atoms): 166 to 3,660 s each on 16 vCPUs (AMD EPYC, Intel Xeon).", "r²SCAN+rVV10 single point of a slab in our DFT code (240 atoms): 537 s on 60 vCPUs (Intel Xeon).", "r²SCAN+rVV10 single point of a slab in our DFT code, 2 runs (100 to 140 atoms): 104 to 119 s each on 16 vCPUs (AMD EPYC)."]}